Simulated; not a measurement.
{"formula": "Ba3SrRe2O9", "space_group": "P6_3/m", "property": "phonon spectrum", "method": {"name": "harmonic phonons by finite displacements in r²SCAN", "program": "The DFT code for the forces and phonopy 4.13 for the interpolation, with our own scripts for the force constants and sums", "known_error": "In our tests of r²SCAN on magnetic insulators, mostly with a U, the highest optical frequency at Γ, without any longitudinal shift, was typically 1% from the measured one and at worst 35% (17 crystals), and the entropy, which lacks the spins' part, up to 22% too low (4)."}, "notes": ["The force constants are from frozen waves at 8 distinct wavevectors, on a superlattice that is at least 12 Å across. The softest waves were calculated again with more k-points.", "Its magnetic state has less symmetry than its space group, as has any distortion that comes with it, which can split modes, and where it makes two kinds of one named point, the softer is listed.", "The sums over the modes are given whether or not the crystal survives to each temperature, and leave out anharmonicity, thermal expansion and the spins' part.", "An instability between the calculated wavevectors could be missed, as could a weak one to a uniform strain.", "The Debye temperature is that of a Debye spectrum with the same mean frequency, and can lie far from the usual one, which rests on the sound waves.", "The dispersion's lines are in the reciprocal axes of the conventional cell, and run from Γ up to the wave that doubles the primitive cell. A point with * is interpolated, which is least sure for the lowest branches, and can make a real mode imaginary. The moments make some equivalent directions unlike. Each line is only one of those, and its indices don't say which. Without the LO–TO splitting, its longitudinal modes may be too low at ζ = 0, and any interpolated point is less sure.", "The values leave out spin–orbit coupling.", "The remaining notes are on the crystal's structure and ground state.", "The ground state's band edges weren't searched for again with spin–orbit coupling, so its gap with that may be too wide. The ground state's two gaps alone don't show whether spin–orbit coupling has inverted the bands.", "With spin–orbit coupling a gap in r²SCAN is usually too narrow, unless the bands are inverted, so it needn't be nearer the real one than the gap without.", "The magnetic orders were compared without spin–orbit coupling, which is strong on Re, and can change which is lowest.", "r²SCAN can choose the wrong magnetic order, or give one to a crystal that really has none."], "caution": "Some of these results are doubtful; see the notes after them.", "values": {"has_imaginary_modes": false, "highest_frequency_cm-1": 803, "optical_frequencies_at_gamma_cm-1": [46, 47, 48, 58, 59, 68, 68, 77, 90, 97, 97, 97, 98, 99, 100, 100, 101, 101, 105, 106, 107, 107, 107, 108, 112, 115, 115, 152, 155, 156, 161, 171, 172, 174, 180, 180, 180, 192, 206, 209, 211, 212, 213, 248, 250, 250, 263, 263, 265, 289, 294, 296, 298, 300, 309, 311, 316, 343, 348, 349, 353, 372, 377, 385, 396, 416, 417, 419, 420, 524, 524, 526, 526, 556, 559, 563, 573, 589, 594, 600, 644, 645, 647, 649, 689, 777, 803], "frequencies_at_zone_boundary_cm-1": {"A": [30, 30, 30, 30, 38, 38, 64, 64, 64, 64, 90, 90, 92, 92, 98, 98, 98, 98, 101, 101, 102, 102, 103, 103, 111, 111, 111, 111, 112, 112, 154, 154, 158, 158, 176, 176, 176, 176, 180, 180, 202, 202, 211, 211, 213, 213, 254, 254, 255, 255, 257, 257, 297, 297, 299, 299, 303, 303, 310, 310, 346, 346, 350, 350, 377, 377, 390, 390, 418, 418, 419, 419, 524, 524, 526, 526, 556, 556, 577, 577, 584, 584, 645, 645, 646, 646, 651, 651, 792, 792], "M": [41, 57, 62, 62, 65, 66, 66, 67, 73, 77, 78, 81, 82, 84, 87, 88, 93, 94, 95, 97, 101, 102, 104, 104, 117, 121, 124, 133, 140, 145, 151, 158, 161, 161, 168, 169, 178, 181, 184, 188, 192, 209, 211, 215, 216, 222, 232, 236, 240, 240, 249, 254, 290, 291, 297, 297, 317, 320, 327, 327, 332, 336, 358, 370, 374, 378, 380, 387, 417, 420, 441, 448, 497, 501, 528, 528, 553, 561, 574, 581, 590, 591, 602, 644, 647, 662, 665, 670, 722, 762], "L": [50, 50, 62, 62, 64, 64, 68, 68, 75, 75, 81, 81, 82, 82, 87, 87, 93, 93, 97, 97, 100, 100, 109, 109, 114, 114, 130, 130, 147, 147, 152, 152, 164, 164, 169, 169, 174, 174, 186, 186, 202, 202, 214, 214, 220, 220, 234, 234, 240, 240, 253, 253, 292, 292, 294, 294, 319, 319, 327, 327, 334, 334, 362, 362, 378, 378, 384, 384, 419, 419, 445, 445, 499, 499, 528, 528, 565, 565, 577, 577, 595, 595, 621, 621, 646, 646, 667, 667, 747, 747]}, "dispersion_cm-1": {"(ζ, 0, 0)": {"ζ = 0": [0, 0, 0, 46, 47, 47, 58, 59, 68, 68, 77, 90, 97, 97, 97, 98, 99, 100, 100, 101, 101, 105, 106, 107, 107, 107, 108, 112, 115, 115, 152, 155, 156, 161, 171, 172, 174, 180, 180, 180, 192, 206, 209, 211, 212, 213, 248, 250, 250, 263, 263, 265, 289, 294, 296, 298, 300, 309, 311, 316, 343, 348, 349, 353, 372, 377, 385, 396, 416, 417, 419, 420, 524, 524, 526, 526, 555, 559, 563, 573, 589, 594, 600, 644, 645, 647, 649, 689, 777, 803], "ζ = 1/4*": [37, 39, 41, 55, 60, 64, 68, 69, 73, 75, 79, 81, 89, 90, 90, 93, 93, 94, 96, 97, 98, 100, 104, 106, 107, 110, 114, 118, 133, 137, 154, 155, 160, 166, 169, 174, 179, 180, 180, 185, 192, 202, 208, 212, 214, 220, 243, 245, 248, 250, 253, 261, 289, 292, 298, 307, 309, 312, 316, 318, 339, 345, 354, 366, 370, 377, 381, 396, 417, 420, 429, 435, 513, 514, 525, 526, 564, 565, 574, 577, 580, 585, 596, 645, 650, 654, 662, 687, 751, 786], "ζ = 1/2": [41, 56, 61, 62, 65, 66, 67, 68, 73, 77, 78, 80, 82, 84, 87, 87, 93, 94, 96, 98, 101, 103, 105, 105, 118, 122, 123, 134, 140, 146, 154, 159, 160, 162, 168, 170, 178, 181, 183, 185, 194, 200, 208, 215, 221, 222, 237, 238, 240, 240, 254, 255, 291, 292, 296, 299, 318, 321, 327, 328, 334, 338, 359, 371, 376, 378, 382, 389, 417, 420, 440, 448, 504, 505, 527, 527, 557, 560, 575, 577, 592, 592, 597, 646, 650, 664, 680, 684, 722, 763]}, "(ζ, ζ, 0)": {"ζ = 0": [0, 0, 0, 46, 47, 47, 58, 59, 68, 68, 77, 90, 97, 97, 97, 98, 99, 100, 100, 101, 101, 105, 106, 107, 107, 107, 108, 112, 115, 115, 152, 155, 156, 161, 171, 172, 174, 180, 180, 180, 192, 206, 209, 211, 212, 213, 248, 250, 250, 263, 263, 265, 289, 294, 296, 298, 300, 309, 311, 316, 343, 348, 349, 353, 372, 377, 385, 396, 416, 417, 419, 420, 524, 524, 526, 526, 555, 559, 563, 573, 589, 594, 600, 644, 645, 647, 649, 689, 777, 803], "ζ = 1/3*": [56, 58, 64, 64, 66, 66, 67, 69, 70, 71, 75, 78, 87, 88, 88, 89, 89, 94, 95, 96, 97, 98, 102, 106, 122, 123, 126, 128, 149, 150, 153, 158, 160, 166, 167, 170, 176, 177, 187, 192, 200, 204, 215, 217, 218, 219, 234, 235, 237, 238, 248, 251, 291, 293, 298, 305, 309, 310, 324, 325, 345, 346, 369, 370, 373, 374, 379, 379, 418, 420, 446, 447, 497, 499, 536, 537, 555, 558, 576, 584, 587, 592, 593, 651, 652, 661, 674, 676, 716, 758], "ζ = 1/2": [41, 57, 62, 62, 65, 65, 67, 67, 73, 77, 78, 81, 82, 84, 87, 88, 93, 94, 95, 97, 102, 103, 104, 104, 118, 121, 124, 134, 141, 145, 156, 157, 159, 161, 168, 171, 178, 181, 188, 188, 194, 201, 209, 215, 219, 221, 237, 240, 240, 241, 249, 253, 290, 292, 295, 298, 318, 321, 328, 329, 330, 335, 360, 370, 376, 380, 382, 390, 418, 420, 441, 448, 504, 505, 527, 527, 557, 562, 573, 577, 592, 593, 598, 646, 649, 664, 680, 684, 721, 763]}, "(0, 0, ζ)": {"ζ = 0": [0, 0, 0, 46, 47, 47, 58, 59, 68, 68, 77, 90, 97, 97, 97, 98, 99, 100, 100, 101, 101, 105, 106, 107, 107, 107, 108, 112, 115, 115, 152, 155, 156, 161, 171, 172, 174, 180, 180, 180, 192, 206, 209, 211, 212, 213, 248, 250, 250, 263, 263, 265, 289, 294, 296, 298, 300, 309, 311, 316, 343, 348, 349, 353, 372, 377, 385, 396, 416, 417, 419, 420, 524, 524, 526, 526, 555, 559, 563, 573, 589, 594, 600, 644, 645, 647, 649, 689, 777, 803], "ζ = 1/4*": [16, 16, 22, 42, 42, 45, 60, 61, 67, 67, 81, 91, 95, 97, 97, 99, 99, 100, 100, 101, 101, 102, 104, 105, 108, 108, 108, 113, 114, 114, 152, 155, 156, 160, 172, 173, 177, 179, 179, 181, 195, 208, 209, 210, 212, 214, 249, 251, 252, 260, 260, 263, 293, 295, 297, 298, 300, 309, 310, 313, 344, 348, 349, 352, 374, 377, 386, 394, 416, 418, 419, 420, 524, 524, 526, 526, 556, 557, 567, 577, 586, 591, 616, 644, 646, 647, 649, 678, 782, 800], "ζ = 1/2": [30, 30, 30, 30, 38, 38, 64, 64, 64, 64, 90, 90, 92, 92, 98, 98, 98, 98, 101, 101, 102, 102, 103, 103, 111, 111, 111, 111, 112, 112, 154, 154, 158, 158, 176, 176, 176, 176, 180, 180, 202, 202, 211, 211, 213, 213, 254, 254, 255, 255, 257, 257, 297, 297, 299, 299, 303, 303, 310, 310, 346, 346, 350, 350, 377, 377, 390, 390, 418, 418, 419, 419, 524, 524, 526, 526, 556, 556, 577, 577, 584, 584, 645, 645, 646, 646, 651, 651, 792, 792]}}, "density_of_states": {"bin_width_cm-1": 50, "percent_of_modes": [2, 21, 10, 12, 10, 6, 7, 7, 4, 0, 4, 7, 3, 3, 1, 1, 0]}, "mean_frequency_cm-1": 279, "mean_frequency_by_element_cm-1": {"Ba": 90, "Sr": 169, "Re": 198, "O": 373}, "debye_temperature_of_the_mean_frequency_K": 536, "widest_gap_cm-1": 48, "branch_groups": [{"branches": 46, "range_cm-1": [0, 223], "kinetic_energy_percent": {"Ba": 39, "O": 32, "Re": 17, "Sr": 12}}, {"branches": 6, "range_cm-1": [231, 265], "kinetic_energy_percent": {"O": 70, "Re": 26}}, {"branches": 16, "range_cm-1": [289, 396], "kinetic_energy_percent": {"O": 90}}, {"branches": 4, "range_cm-1": [416, 448], "kinetic_energy_percent": {"O": 99}}, {"branches": 4, "range_cm-1": [496, 537], "kinetic_energy_percent": {"O": 93}}, {"branches": 12, "range_cm-1": [553, 689], "kinetic_energy_percent": {"O": 95}}, {"branches": 2, "range_cm-1": [716, 803], "kinetic_energy_percent": {"O": 95}}], "zero_point_energy_meV_per_atom": 51.9, "vibrational_free_energy_meV_per_atom": {"50 K": 51, "100 K": 48, "200 K": 34, "298 K": 10, "600 K": -101, "1000 K": -304}, "vibrational_entropy_J_per_K_mol_atoms": {"50 K": 3.1, "100 K": 9.0, "200 K": 19.1, "298 K": 26.8, "600 K": 42.5, "1000 K": 54.8}, "isochoric_heat_capacity_J_per_K_mol_atoms": {"50 K": 5.7, "100 K": 11.4, "200 K": 17.7, "298 K": 20.7, "600 K": 23.7, "1000 K": 24.5}, "isochoric_specific_heat_at_298_K_J_per_g_K": 0.306, "mean_on_site_force_constant_N_per_m": {"Ba": 78, "Sr": 159, "Re": 676, "O": 164}, "rms_displacement_along_one_axis_at_298_K_Å": {"Ba": 0.096, "Sr": 0.071, "Re": 0.064, "O": 0.108}, "rms_displacement_along_one_axis_at_0_K_Å": {"Ba": 0.039, "Sr": 0.036, "Re": 0.027, "O": 0.064}, "rms_displacement_by_axis_at_298_K_Å": {"Ba": {"c": 0.102, "perpendicular to c": 0.093}, "Sr": {"c": 0.066, "perpendicular to c": 0.073}, "Re": {"c": 0.067, "perpendicular to c": 0.063}, "O": {"c": 0.109, "perpendicular to c": 0.108}}}, "structure": {"cell": {"a": 6.062, "c": 14.604}, "sites": [["Ba", "2a", 0, 0, 0.25], ["Ba", "4f", "1/3", "2/3", 0.1086], ["Sr", "2b", 0, 0, 0], ["Re", "4f", "1/3", "2/3", 0.668], ["O", "6h", 0.4665, 0.0073, 0.25], ["O", "12i", 0.1457, 0.3642, 0.6]], "relaxed_in": "r²SCAN", "starting_structure": "a guess, made by putting other elements into another crystal's structure, and relaxing or resizing it with learned potentials"}, "ground_state": {"method": "r²SCAN", "program": "dft", "energy_above_hull_meV_per_atom": 15, "magnetic_order": "antiferromagnetic"}, "notes_on_the_results": {"notes": ["With so small a gap the electrons are smeared by 0.15 eV, as a metal's are, which can put some of them across it.", "The band gap in r²SCAN is too small for Born charges, so the LO–TO splitting is left out near Γ, and the top of each band of modes may be too low. So may the highest frequency, and any gap between the bands may be too wide or not be real.", "The zone's boundary is listed only where a wave doubles the cell. The softest mode there has 43% of its kinetic energy on Ba, 35% on Re and 14% on O, and moves the atoms mostly perpendicular to c.", "The forces are those of its calculated antiferromagnetic order at 0 K.", "The remaining notes are on the crystal's structure and ground state.", "Without a U, the gap in r²SCAN of a compound with moments on an open d shell can be several times too narrow."]}, "run_times": {"this_property": ["r²SCAN single point, 224 runs (spin-polarised): from 70 s (60 atoms, 48 k-points) to 12 min (120 atoms, 24 k-points) on 16 vCPUs, summing to 19 h.", "r²SCAN single point, 23 runs (120 atoms, 60 k-points, spin-polarised): 5.7 to 10 min each on 32 vCPUs (Intel Xeon), summing to 2.7 h.", "phonopy, phonon spectrum and thermal properties from given force constants (30 atoms): 2 s on 4 vCPUs (AMD EPYC).", "phonopy, phonon density of states from given force constants (30 atoms): 2 s on 4 vCPUs (AMD EPYC).", "phonopy, phonon dispersion from given force constants (30 atoms): 2 s on 4 vCPUs (AMD EPYC).", "Together these used 387 vCPU-hours."]}}